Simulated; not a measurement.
{"material": "Fd-3m ZnGa₂O₄(111) on Pbcn CaNb₂O₆(100)", "family": "junctions of semiconductors and insulators", "design": {"substrate": "CaNb2O6", "film": "ZnGa2O4", "fit": 1}, "method": "One abrupt interface between two stoichiometric slabs in vacuum, at 0 K, with the film strained to the substrate. Indices are on the axes of each space group's standard setting. Each crystal was relaxed beforehand in r²SCAN+rVV10 in VASP. The learned potential PET-MAD ranked its faces and endings, and with D3 chose the arrangement, and but for magnetic metals and some other magnets set the film's thinning and inner displacements and each slab's far face, which DFT holds as they are. r²SCAN+rVV10 in our DFT code (PAW, 480 eV, dipole correction) relaxed up to 6 Å on each side of the interface, and the same atoms of each slab alone, for up to three pairs of endings. The values are those of the pair with the highest work of separation less the cost of its two cuts, which is the potential's less what the bare slabs gain in DFT. Band edges are those of the unstrained bulk crystals in HSE06, plus any spin–orbit shift from r²SCAN in VASP, lined up by the atoms' potentials in each slab's middle, and followed to the interface along any field there.", "check_against_measurements": {"summary": "The valence offsets were compared with published measurements on 103 pairs, whatever face was measured, and the conduction offsets on 40, many of them derived from measured gaps. They were 0.91 and 0.93 eV off (root mean square). Half of the valence offsets were within 0.38 eV, but 19 missed by over 1 eV, and the worst by 3.9 eV. Sorted afterwards, those with a face that is said to be made neutral by a partly filled plane, or with a warning of a field, did no better than predicting no change, and those with a gap of over 6 eV were about 1.2 eV off. The work and the dipole are unchecked. About a fifth of the library was added after this comparison: most of its magnets, ordered alloys and semimetals, every crystal of over 24 atoms, and those with Pr, Nd or a noble gas.", "properties": {"valence offset": {"bar": "missed, with a mean error in a change of 0.92 eV, against a bar of 0.35 and 1.76 for predicting no change", "least_change_taken_as_resolved": "0.95 eV"}, "conduction offset": {"bar": "missed, with a mean error in a change of 0.70 eV, against a bar of 0.35 and 1.42 for predicting no change", "least_change_taken_as_resolved": "0.95 eV"}}}, "known_limit": "Our DFT code often warns that a k-mesh, which is shifted off Γ, lacks the crystal's symmetry. For 107 bulk crystals with that warning, the HSE06 gaps were within 0.1 eV of VASP's. Its effect on the slabs is untested.", "warnings": ["Only those faces of CaNb₂O₆ that have small cells were tried, so it may have one of lower energy.", "Nothing tests how far the two crystals would react in time, or whether this interface could be grown. Other faces, endings or oxygen contents can give very different values."], "caution": "Some of these results are doubtful; see the notes after them.", "substrate": {"formula": "CaNb2O6", "space_group": "Pbcn", "lattice_lengths_A": [14.981, 5.737, 5.206], "face": "(100)", "cells_in_the_ending": 1, "outer_planes_before_relaxing": "Ca, O₄ at 1.4 Å, Nb₂ at 2.5 Å (the cut goes through a plane of Ca₂, and leaves it partly filled, with Ca)", "on_the_relaxed_bare_face": "each element's outermost atom lies at a depth of 0.0 Å for Ca, 0.8 Å for O and 2.0 Å for Nb", "hse06_gap_eV": 5.28, "r2scan_rvv10_gap_without_spin_orbit_coupling_eV": 4.18, "spin_orbit_coupling_included": true, "bare_ionisation_energy_eV": 4.62, "bare_electron_affinity_eV": -0.66}, "film": {"formula": "ZnGa2O4", "space_group": "Fd-3m", "lattice_lengths_A": [8.322, 8.322, 8.322], "face": "(111)", "cells_in_the_ending": 2, "outer_planes_before_relaxing": "Ga, Zn₂ at 0.6 Å, O₈ at 1.3 Å, Ga₆ at 2.4 Å", "on_the_relaxed_bare_face": "each element's outermost atom lies at a depth of 0.0 Å for Ga, 0.7 Å for Zn and 0.8 Å for O", "note": "The lattice lengths are the unstrained crystal's, and the bare levels the strained film's.", "hse06_gap_eV": 4.42, "r2scan_rvv10_gap_without_spin_orbit_coupling_eV": 3.2, "spin_orbit_coupling_included": true, "bare_ionisation_energy_eV": 6.49, "bare_electron_affinity_eV": 2.07}, "fit": "2 cells of ZnGa₂O₄(111) on 2 of CaNb₂O₆(100), with [1-10] along [010], in 59.7 Å² and 220 atoms; the film is strained by +2.2% and −2.5% in the plane and +0.2% along its normal", "values": {"valence_offset_eV": 1.16, "conduction_offset_eV": 0.3, "work_of_separation_J_per_m2": 2.55, "shortest_distance_across_A": 1.99, "interface_dipole_eV": 3.03, "alignment": "staggered (type II), with the lower conduction edge in CaNb₂O₆ and the higher valence edge in ZnGa₂O₄"}, "standard_errors": {}, "definitions": {"valence_offset_eV": "The film's valence edge less the substrate's.", "conduction_offset_eV": "The film's conduction edge less the substrate's.", "work_of_separation_J_per_m2": "The energy to part the interface into two relaxed slabs, with the film still strained.", "shortest_distance_across_A": "The shortest distance between an atom of the substrate and one of the film.", "interface_dipole_eV": "How far joining raises the film's levels against the substrate's, from where a common vacuum level puts them."}, "search": ["the learned potential PET-MAD, with D3's dispersion, relaxed 32 placings, and has a work of separation of 2.56 J/m² for this one", "CaNb₂O₆ ends, before relaxing and in one cell of its face, in Ca, O₄ at 1.4 Å, Nb₂ at 2.5 Å (the cut goes through a plane of Ca₂, and leaves it partly filled, with Ca)", "ZnGa₂O₄(111) is made neutral by a partly filled outer plane, and ends, before relaxing and in 2 cells of its face, in Ga, Zn₂ at 0.6 Å, O₈ at 1.3 Å, Ga₆ at 2.4 Å"], "other_endings": [], "bonding": "shortest distance across 1.99 Å (Ga–O, the film's atom first); contacts within 1.17 times their covalent radii and 0.7 Å of both atoms' shortest: Ga–O 3.3 per nm² at 1.99–2.04 Å, Zn–O 1.7 per nm² at 2.01 Å, O–Ca 6.7 per nm² at 2.13–2.30 Å", "structure": {"cell_A": [[0.0, 5.737, 0.0], [-10.413, 0.0, 0.0], [0.0, 0.0, 56.0]], "symbols": "Ca O O O O Nb Nb O O O O Nb Nb O O O O Ca Ca O O O O Nb Nb O O O O Nb Nb O O O O Ca Ca O O O O Nb Nb O O O O Nb Nb O O O O Ca Ca O O O O Nb Nb O O O O Nb Nb O O O O Ca Ca O O O O Nb Nb O O O O Nb Nb O O O O Ca Ca O O O O Nb Nb O O O O Nb Nb O O O O Ca Ga Zn Zn O O O O O O O O Ga Ga Ga Ga Ga Ga O O O O O O O O Zn Zn Ga Ga Zn Zn O O O O O O O O Ga Ga Ga Ga Ga Ga O O O O O O O O Zn Zn Ga Ga Zn Zn O O O O O O O O Ga Ga Ga Ga Ga Ga O O O O O O O O Zn Zn Ga Ga Zn Zn O O O O O O O O Ga Ga Ga Ga Ga Ga O O O O O O O O Zn Zn Ga", "substrate_atoms": 108, "positions_from_the_learned_potential_A": [[-1.23, 4.19, 7.37], [-2.04, 2.34, 8.16], [-4.62, 3.45, 8.3], [-0.14, 0.3, 8.36], [-2.66, 5.35, 8.46], [-1.56, 1.12, 9.35], [-4.16, 4.71, 9.46], [-3.27, 0.84, 10.54], [-0.65, 4.96, 10.59], [-0.65, 2.09, 10.77], [-3.25, 3.67, 10.82], [-4.17, 1.8, 11.96], [-1.56, 3.94, 11.96], [-2.66, 2.48, 12.95], [-0.06, 3.26, 12.95], [-4.72, 0.54, 13.1], [-2.11, 5.2, 13.1], [-1.3, 1.29, 14.43], [-3.9, 4.45, 14.43], [-0.49, 5.2, 15.76], [-3.09, 0.54, 15.76], [-2.54, 3.26, 15.91], [-5.15, 2.48, 15.91], [-1.04, 3.94, 16.91], [-3.64, 1.79, 16.91], [-4.56, 3.66, 18.07], [-1.96, 2.08, 18.07], [-1.96, 4.95, 18.29], [-4.56, 0.79, 18.29], [-3.64, 4.66, 19.45], [-1.04, 1.07, 19.45], [-5.15, 5.35, 20.44], [-2.54, 0.39, 20.44], [-3.09, 3.41, 20.6], [-0.49, 2.33, 20.6], [-3.9, 1.58, 21.92], [-1.3, 4.16, 21.92], [-2.11, 2.33, 23.25], [-4.72, 3.41, 23.25], [-0.06, 0.39, 23.4], [-2.66, 5.35, 23.4], [-1.55, 1.06, 24.38], [-4.2, 4.69, 24.37], [-3.27, 0.76, 25.61], [-0.69, 4.91, 25.45], [-0.68, 2.05, 25.76], [-3.35, 3.6, 25.79], [-4.13, 1.85, 26.9], [-1.52, 3.82, 26.8], [-2.7, 2.51, 27.98], [-10.4, 3.35, 27.8], [-4.89, 0.82, 28.26], [-2.03, 5.16, 27.9], [-3.85, 4.67, 29.0], [-6.43, 4.19, 7.37], [-7.25, 2.34, 8.16], [-9.83, 3.45, 8.3], [-5.35, 0.3, 8.36], [-7.86, 5.35, 8.46], [-6.76, 1.12, 9.35], [-9.36, 4.71, 9.46], [-8.48, 0.84, 10.54], [-5.86, 4.96, 10.59], [-5.86, 2.09, 10.77], [-8.46, 3.67, 10.82], [-9.38, 1.8, 11.96], [-6.77, 3.94, 11.96], [-7.87, 2.48, 12.95], [-5.27, 3.26, 12.95], [-9.92, 0.54, 13.1], [-7.32, 5.2, 13.1], [-6.51, 1.29, 14.43], [-9.11, 4.45, 14.43], [-5.7, 5.2, 15.76], [-8.3, 0.54, 15.76], [-7.75, 3.26, 15.91], [-10.35, 2.48, 15.91], [-6.25, 3.94, 16.91], [-8.85, 1.79, 16.91], [-9.77, 3.66, 18.07], [-7.16, 2.08, 18.07], [-7.16, 4.95, 18.29], [-9.77, 0.79, 18.29], [-8.85, 4.66, 19.45], [-6.25, 1.07, 19.45], [-10.35, 5.35, 20.44], [-7.75, 0.39, 20.44], [-8.3, 3.41, 20.6], [-5.7, 2.33, 20.6], [-9.11, 1.58, 21.92], [-6.51, 4.16, 21.92], [-7.32, 2.33, 23.25], [-9.92, 3.41, 23.25], [-5.27, 0.39, 23.4], [-7.87, 5.35, 23.4], [-6.78, 1.11, 24.44], [-9.36, 4.68, 24.37], [-8.44, 0.84, 25.52], [-5.83, 5.0, 25.64], [-5.81, 2.16, 25.77], [-8.45, 3.71, 25.8], [-9.27, 1.88, 27.0], [-6.85, 4.0, 26.99], [-7.67, 2.37, 27.9], [-5.3, 3.31, 28.05], [-9.83, 0.57, 27.97], [-7.38, 5.11, 28.26], [-0.29, 4.96, 29.42], [-3.8, 5.06, 48.63], [-7.3, 5.06, 47.97], [-1.9, 2.19, 47.87], [-8.17, 0.85, 47.59], [-5.39, 5.06, 47.78], [-8.17, 3.53, 47.6], [-3.03, 3.7, 47.76], [-0.15, 2.19, 47.61], [-3.03, 0.68, 47.76], [-0.39, 5.06, 47.48], [-5.51, 2.19, 47.46], [-4.75, 0.81, 46.41], [-1.96, 5.06, 46.43], [-4.75, 3.57, 46.41], [-9.81, 3.63, 46.64], [-7.31, 2.19, 46.62], [-9.81, 0.75, 46.64], [-3.81, 5.06, 45.57], [-9.0, 2.19, 45.48], [-6.34, 3.54, 45.31], [-9.24, 5.06, 45.32], [-6.34, 0.85, 45.31], [-1.19, 0.65, 45.31], [-3.98, 2.19, 45.28], [-1.19, 3.73, 45.32], [-7.41, 5.06, 44.67], [-2.11, 2.19, 44.63], [-0.37, 5.06, 44.11], [-5.66, 2.19, 44.06], [-3.85, 5.06, 43.49], [-9.09, 2.19, 43.55], [-4.87, 0.87, 42.81], [-2.0, 5.06, 42.83], [-4.86, 3.51, 42.81], [-10.07, 3.74, 42.81], [-7.2, 2.19, 42.83], [-10.07, 0.64, 42.81], [-7.4, 5.06, 42.71], [-2.19, 2.19, 42.71], [-1.3, 0.76, 41.67], [-9.12, 5.06, 41.67], [-1.31, 3.63, 41.67], [-6.51, 3.62, 41.67], [-3.91, 2.19, 41.67], [-6.51, 0.76, 41.67], [-0.42, 5.06, 40.63], [-5.62, 2.19, 40.63], [-2.95, 3.51, 40.53], [-5.82, 5.06, 40.5], [-2.95, 0.87, 40.53], [-8.16, 0.64, 40.53], [-0.61, 2.19, 40.5], [-8.16, 3.74, 40.53], [-3.94, 5.06, 39.86], [-9.15, 2.19, 39.86], [-7.38, 5.06, 39.26], [-2.17, 2.19, 39.26], [-0.4, 5.06, 38.66], [-5.61, 2.19, 38.66], [-1.4, 0.87, 37.99], [-8.94, 5.06, 38.02], [-1.39, 3.51, 37.99], [-6.6, 3.74, 37.99], [-3.73, 2.19, 38.02], [-6.6, 0.64, 37.99], [-3.93, 5.06, 37.89], [-9.13, 2.19, 37.89], [-8.24, 0.76, 36.85], [-5.64, 5.06, 36.85], [-8.25, 3.63, 36.85], [-3.04, 3.62, 36.85], [-0.44, 2.19, 36.85], [-3.04, 0.76, 36.85], [-7.36, 5.06, 35.81], [-2.15, 2.19, 35.81], [-9.89, 3.51, 35.71], [-2.35, 5.06, 35.69], [-9.89, 0.87, 35.71], [-4.68, 0.64, 35.71], [-7.56, 2.19, 35.69], [-4.69, 3.74, 35.71], [-0.47, 5.06, 35.04], [-5.7, 2.19, 35.03], [-3.94, 5.06, 34.44], [-9.13, 2.18, 34.44], [-7.43, 5.06, 33.85], [-2.17, 2.2, 33.86], [-8.36, 0.88, 33.2], [-5.56, 5.07, 33.21], [-8.36, 3.49, 33.21], [-3.22, 3.72, 33.19], [-0.32, 2.18, 33.25], [-3.21, 0.67, 33.19], [-0.52, 5.05, 33.09], [-5.74, 2.19, 33.02], [-4.86, 0.77, 32.06], [-2.22, 5.05, 32.07], [-4.88, 3.64, 32.04], [-10.05, 3.6, 32.05], [-7.52, 2.2, 31.97], [-10.05, 0.76, 32.02], [-4.0, 5.09, 31.09], [-9.2, 2.2, 31.04], [-6.49, 3.47, 30.76], [-9.24, 5.04, 31.05], [-6.5, 0.87, 30.8], [-1.32, 0.61, 30.94], [-4.2, 2.25, 30.73], [-1.38, 3.69, 30.96], [-7.52, 5.04, 30.25], [-2.29, 2.12, 30.47], [-5.79, 2.09, 29.54]], "relaxed_positions_A": [[-1.23, 4.19, 7.37], [-2.04, 2.34, 8.16], [-4.62, 3.45, 8.3], [-0.14, 0.3, 8.36], [-2.66, 5.35, 8.46], [-1.56, 1.12, 9.35], [-4.16, 4.71, 9.46], [-3.27, 0.84, 10.54], [-0.65, 4.96, 10.59], [-0.65, 2.09, 10.77], [-3.25, 3.67, 10.82], [-4.17, 1.8, 11.96], [-1.56, 3.94, 11.96], [-2.66, 2.48, 12.95], [-0.06, 3.26, 12.95], [-4.72, 0.54, 13.1], [-2.11, 5.2, 13.1], [-1.3, 1.29, 14.43], [-3.9, 4.45, 14.43], [-0.49, 5.2, 15.76], [-3.09, 0.54, 15.76], [-2.54, 3.26, 15.91], [-5.15, 2.48, 15.91], [-1.04, 3.94, 16.91], [-3.64, 1.79, 16.91], [-4.56, 3.66, 18.07], [-1.96, 2.08, 18.07], [-1.96, 4.95, 18.29], [-4.56, 0.79, 18.29], [-3.64, 4.66, 19.45], [-1.04, 1.07, 19.45], [-5.15, 5.35, 20.44], [-2.54, 0.39, 20.44], [-3.09, 3.41, 20.6], [-0.49, 2.33, 20.6], [-3.9, 1.58, 21.92], [-1.3, 4.16, 21.92], [-2.11, 2.33, 23.25], [-4.72, 3.41, 23.25], [-0.06, 0.39, 23.4], [-2.66, 5.35, 23.4], [-1.55, 1.06, 24.39], [-4.2, 4.68, 24.38], [-3.26, 0.75, 25.61], [-0.69, 4.91, 25.45], [-0.67, 2.06, 25.76], [-3.35, 3.59, 25.79], [-4.14, 1.83, 26.91], [-1.53, 3.82, 26.8], [-2.7, 2.51, 27.98], [-10.41, 3.35, 27.81], [-4.88, 0.81, 28.27], [-2.03, 5.16, 27.89], [-3.83, 4.63, 29.03], [-6.43, 4.19, 7.37], [-7.25, 2.34, 8.16], [-9.83, 3.45, 8.3], [-5.35, 0.3, 8.36], [-7.86, 5.35, 8.46], [-6.76, 1.12, 9.35], [-9.36, 4.71, 9.46], [-8.48, 0.84, 10.54], [-5.86, 4.96, 10.59], [-5.86, 2.09, 10.77], [-8.46, 3.67, 10.82], [-9.38, 1.8, 11.96], [-6.77, 3.94, 11.96], [-7.87, 2.48, 12.95], [-5.27, 3.26, 12.95], [-9.92, 0.54, 13.1], [-7.32, 5.2, 13.1], [-6.51, 1.29, 14.43], [-9.11, 4.45, 14.43], [-5.7, 5.2, 15.76], [-8.3, 0.54, 15.76], [-7.75, 3.26, 15.91], [-10.35, 2.48, 15.91], [-6.25, 3.94, 16.91], [-8.85, 1.79, 16.91], [-9.77, 3.66, 18.07], [-7.16, 2.08, 18.07], [-7.16, 4.95, 18.29], [-9.77, 0.79, 18.29], [-8.85, 4.66, 19.45], [-6.25, 1.07, 19.45], [-10.35, 5.35, 20.44], [-7.75, 0.39, 20.44], [-8.3, 3.41, 20.6], [-5.7, 2.33, 20.6], [-9.11, 1.58, 21.92], [-6.51, 4.16, 21.92], [-7.32, 2.33, 23.25], [-9.92, 3.41, 23.25], [-5.27, 0.39, 23.4], [-7.87, 5.35, 23.4], [-6.78, 1.11, 24.44], [-9.37, 4.68, 24.38], [-8.44, 0.84, 25.52], [-5.83, 5.0, 25.65], [-5.8, 2.15, 25.76], [-8.44, 3.72, 25.81], [-9.27, 1.88, 27.01], [-6.85, 4.0, 27.0], [-7.66, 2.36, 27.9], [-5.3, 3.3, 28.05], [-9.85, 0.56, 27.95], [-7.38, 5.11, 28.26], [-0.29, 4.97, 29.43], [-3.81, 5.06, 48.64], [-7.31, 5.06, 47.98], [-1.91, 2.19, 47.88], [-8.18, 0.85, 47.6], [-5.4, 5.06, 47.79], [-8.18, 3.53, 47.6], [-3.04, 3.7, 47.77], [-0.16, 2.19, 47.62], [-3.04, 0.69, 47.76], [-0.4, 5.06, 47.49], [-5.52, 2.19, 47.46], [-4.76, 0.81, 46.42], [-1.98, 5.06, 46.44], [-4.76, 3.58, 46.42], [-9.82, 3.63, 46.64], [-7.32, 2.19, 46.62], [-9.82, 0.76, 46.64], [-3.82, 5.06, 45.58], [-9.01, 2.19, 45.49], [-6.35, 3.54, 45.32], [-9.25, 5.06, 45.33], [-6.35, 0.85, 45.32], [-1.2, 0.66, 45.32], [-3.99, 2.19, 45.29], [-1.2, 3.73, 45.32], [-7.42, 5.06, 44.68], [-2.12, 2.19, 44.63], [-0.38, 5.06, 44.11], [-5.67, 2.19, 44.07], [-3.86, 5.06, 43.49], [-9.1, 2.19, 43.56], [-4.88, 0.88, 42.82], [-2.01, 5.06, 42.84], [-4.87, 3.51, 42.82], [-10.09, 3.74, 42.82], [-7.21, 2.19, 42.84], [-10.08, 0.64, 42.82], [-7.41, 5.06, 42.72], [-2.2, 2.19, 42.72], [-1.31, 0.76, 41.68], [-9.13, 5.06, 41.67], [-1.32, 3.63, 41.68], [-6.52, 3.63, 41.68], [-3.92, 2.19, 41.67], [-6.52, 0.76, 41.68], [-0.43, 5.06, 40.64], [-5.64, 2.19, 40.64], [-2.96, 3.51, 40.53], [-5.83, 5.06, 40.51], [-2.96, 0.87, 40.54], [-8.17, 0.64, 40.53], [-0.62, 2.19, 40.51], [-8.17, 3.74, 40.54], [-3.95, 5.06, 39.87], [-9.16, 2.19, 39.87], [-7.39, 5.06, 39.27], [-2.18, 2.19, 39.27], [-0.41, 5.06, 38.67], [-5.62, 2.19, 38.67], [-1.41, 0.88, 38.0], [-8.95, 5.06, 38.03], [-1.4, 3.51, 38.0], [-6.61, 3.74, 38.0], [-3.74, 2.19, 38.03], [-6.61, 0.64, 38.0], [-3.94, 5.06, 37.9], [-9.15, 2.19, 37.9], [-8.26, 0.76, 36.86], [-5.65, 5.06, 36.86], [-8.26, 3.63, 36.86], [-3.05, 3.63, 36.86], [-0.45, 2.19, 36.86], [-3.05, 0.76, 36.86], [-7.37, 5.06, 35.82], [-2.16, 2.19, 35.82], [-9.9, 3.51, 35.72], [-2.36, 5.06, 35.7], [-9.91, 0.87, 35.72], [-4.7, 0.64, 35.72], [-7.57, 2.19, 35.7], [-4.7, 3.74, 35.72], [-0.48, 5.06, 35.06], [-5.71, 2.19, 35.04], [-3.95, 5.06, 34.46], [-9.14, 2.19, 34.45], [-7.43, 5.06, 33.87], [-2.18, 2.2, 33.87], [-8.37, 0.88, 33.21], [-5.56, 5.07, 33.21], [-8.37, 3.5, 33.21], [-3.22, 3.73, 33.2], [-0.32, 2.18, 33.26], [-3.21, 0.67, 33.2], [-0.52, 5.05, 33.09], [-5.74, 2.2, 33.02], [-4.86, 0.77, 32.07], [-2.22, 5.05, 32.08], [-4.88, 3.64, 32.06], [-10.05, 3.6, 32.06], [-7.52, 2.2, 31.98], [-10.04, 0.76, 32.04], [-4.0, 5.1, 31.1], [-9.2, 2.19, 31.04], [-6.48, 3.47, 30.76], [-9.24, 5.04, 31.05], [-6.5, 0.87, 30.81], [-1.32, 0.62, 30.95], [-4.2, 2.26, 30.73], [-1.39, 3.7, 30.96], [-7.51, 5.04, 30.27], [-2.29, 2.12, 30.49], [-5.79, 2.09, 29.56]], "largest_force_eV_per_A": 0.014}, "notes_on_the_results": {"warnings": ["CaNb₂O₆'s bare levels, and so the dipole, are those of its partly filled plane, and may be far from a real surface's. So may the line-up, where the crystals hardly bond.", "Alone, the slab of ZnGa₂O₄ carries a field, by which its bare levels were moved 0.19 eV.", "Alone, the slab of ZnGa₂O₄ has states deep in its gap, as a face that isn't fully reconstructed does. Its bare levels, the dipole and the work may therefore be far from a real surface's, and so may the line-up where the crystals hardly bond.", "The joined cell has rearranged, moving an atom of Ca in CaNb₂O₆ by 1.7 Å, and another search could end elsewhere."]}, "run_times": ["structure search with the learned potential PET-MAD and D3 (220 atoms): 674 s on 16 vCPUs (AMD EPYC).", "r²SCAN+rVV10 potentials and edges of a bulk crystal in our DFT code, 2 runs (14 to 36 atoms): 4 to 12 s each on 16 vCPUs (AMD EPYC).", "HSE06 band edges of a bulk crystal in our DFT code (36 atoms): 21 s on 60 vCPUs (AMD EPYC).", "HSE06 band edges of a bulk crystal in our DFT code (14 atoms): 18 s on 16 vCPUs (Intel Xeon).", "r²SCAN+rVV10 relaxation of a slab in our DFT code, 3 runs (108 to 220 atoms): 103 to 1,288 s each on 16 vCPUs (AMD EPYC, Intel Xeon).", "r²SCAN+rVV10 single point of a slab in our DFT code, 3 runs (108 to 220 atoms): 44 to 224 s each on 16 vCPUs (AMD EPYC, Intel Xeon)."]}